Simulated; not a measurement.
{"material": "amorphous Ge₃₀As₁₂Te₃₃.₆Se₂₄.₄", "family": "chalcogenide glasses", "design": {"Ge": 30, "As": 12, "Sb": 0, "Si": 0, "Ga": 0, "chalcogens": {"Te": 58, "Se": 42}}, "nominal_atomic_percent": {"Ge": 30, "As": 12, "Te": 33.64, "Se": 24.36}, "method": "One small cell of this glass, which a learned potential quenched from the melt. r²SCAN-D3 in the DFT code relaxed the atoms without spin, in a cell whose volume the potential had set, and HSE06 was run on the result. A gap lies between a cell's highest filled and lowest empty levels at Γ. The gap without tail states leaves about four orbitals per hundred atoms out of each band. The formation energy is from the elements' crystals, with no correction. The quench is many orders of magnitude faster than any real melt's, and the glass has no hydrogen or pores, so a deposited film may be denser or lighter. This composition may crystallise or unmix when it is really melted. In tests r²SCAN-D3 lowered the potential's resting cells by 20 to 75 meV/atom, so the potential's structures are approximate.", "check_against_measurements": "None of these values has been checked against measurements.", "atoms_in_the_cell": {"As": 10, "Ge": 25, "Se": 20, "Te": 28}, "shows_crystalline_order": false, "formation_energy_ev_per_atom": 0.002, "r2scan_gap_ev": 0.626, "r2scan_gap_without_tail_states_ev": 1.026, "hse06_gap_ev": 0.922, "hse06_gap_without_tail_states_ev": 1.367, "relaxation": {"converged": true, "steps": 17, "energy_change_ev": -3.299, "largest_force_left_ev_per_angstrom": 0.043}, "structure_from_the_learned_potential": {"cubic_cell_side_angstrom": 13.845, "positions_angstrom": {"As": [[5.293, 12.5, 8.243], [3.648, 7.857, 8.489], [5.36, 1.393, 3.111], [4.569, 2.921, 9.054], [6.934, 9.55, 13.416], [8.578, 6.44, 0.666], [6.313, 3.565, 2.368], [6.737, 9.363, 1.971], [13.067, 0.147, 9.353], [5.376, 1.903, 5.553]], "Ge": [[3.228, 3.936, 7.142], [7.867, 8.433, 6.34], [8.585, 10.425, 4.927], [9.163, 0.14, 3.205], [2.017, 3.467, 0.684], [6.188, 3.621, 13.711], [1.77, 11.666, 9.907], [8.601, 8.331, 8.824], [13.572, 6.117, 1.797], [11.639, 11.317, 4.101], [3.392, 11.462, 2.231], [10.977, 0.186, 6.311], [3.049, 5.343, 11.316], [1.695, 8.684, 12.858], [4.102, 10.905, 6.702], [2.942, 2.115, 3.351], [1.722, 0.029, 6.707], [8.838, 12.099, 9.622], [0.167, 9.337, 2.43], [6.917, 11.817, 1.944], [10.924, 5.726, 5.441], [0.935, 5.966, 9.988], [11.243, 5.577, 8.646], [9.577, 2.834, 0.032], [5.579, 11.199, 10.341]], "Se": [[10.812, 3.899, 7.004], [0.264, 4.819, 13.666], [10.43, 11.482, 6.201], [7.315, 12.443, 11.44], [13.595, 10.111, 4.639], [6.985, 12.188, 4.351], [3.579, 7.137, 12.775], [12.38, 8.097, 1.144], [9.053, 8.528, 13.328], [4.334, 9.266, 2.344], [9.15, 6.123, 9.662], [7.521, 11.797, 7.626], [13.288, 12.966, 7.111], [7.702, 2.182, 12.556], [13.344, 11.998, 10.69], [12.826, 4.576, 10.155], [3.115, 4.418, 2.549], [6.636, 5.911, 13.18], [8.808, 12.947, 0.993], [1.412, 1.381, 1.641]], "Te": [[11.02, 12.801, 12.828], [5.184, 5.373, 9.718], [8.428, 6.347, 4.839], [1.442, 2.47, 5.703], [9.988, 9.793, 2.804], [2.591, 0.234, 9.216], [6.312, 8.675, 10.16], [3.783, 2.958, 12.627], [7.901, 1.904, 6.177], [0.099, 8.316, 10.712], [1.868, 9.997, 7.836], [5.117, 8.43, 6.206], [11.934, 13.811, 3.393], [4.921, 12.937, 0.692], [1.762, 7.334, 2.862], [8.891, 2.929, 2.636], [10.463, 5.178, 13.231], [10.334, 0.442, 9.182], [12.313, 4.576, 3.465], [5.184, 4.548, 5.554], [3.21, 12.547, 4.79], [11.805, 1.468, 13.431], [1.744, 6.162, 7.413], [11.973, 7.527, 7.067], [3.364, 10.926, 11.839], [10.339, 10.006, 9.874], [7.173, 2.092, 8.829], [1.022, 11.385, 1.066]]}}, "structure_relaxed_by_dft": {"cubic_cell_side_angstrom": 13.845, "positions_angstrom": {"As": [[5.33, 13.063, 8.222], [3.618, 7.94, 7.99], [5.201, 1.193, 3.711], [5.289, 2.723, 9.634], [6.279, 9.094, 13.096], [8.387, 6.174, 0.47], [6.266, 3.279, 2.694], [6.488, 9.297, 1.699], [12.86, 0.118, 9.594], [5.315, 1.875, 6.112]], "Ge": [[3.049, 4.134, 7.764], [7.715, 8.283, 6.219], [8.467, 10.293, 4.886], [9.17, 0.007, 3.556], [2.188, 3.474, 0.908], [6.128, 3.056, 0.182], [1.594, 11.516, 9.788], [8.415, 8.43, 8.668], [13.705, 6.27, 1.859], [11.622, 11.101, 4.02], [3.449, 11.871, 2.203], [11.069, 0.086, 6.229], [3.176, 5.54, 11.569], [2.257, 9.025, 12.821], [4.56, 11.348, 6.352], [2.868, 2.109, 3.705], [1.673, 0.16, 6.866], [8.861, 12.101, 9.572], [0.456, 9.447, 2.269], [6.921, 11.759, 1.803], [10.892, 5.825, 5.239], [1.028, 6.145, 9.824], [11.095, 5.835, 8.432], [9.572, 2.618, 0.114], [5.535, 11.39, 10.016]], "Se": [[11.072, 4.042, 6.835], [0.442, 4.824, 13.843], [10.428, 11.39, 6.107], [7.337, 12.227, 11.394], [13.615, 9.963, 4.508], [6.778, 11.9, 4.239], [4.22, 7.457, 12.871], [12.665, 8.246, 0.971], [8.383, 8.014, 12.741], [4.119, 9.563, 1.814], [8.878, 6.177, 9.349], [7.568, 11.928, 7.602], [13.222, 12.956, 7.381], [7.706, 1.596, 12.918], [13.11, 12.149, 11.186], [12.646, 5.112, 10.072], [3.305, 4.377, 2.81], [6.542, 5.209, 13.144], [9.05, 12.663, 1.403], [1.449, 1.43, 1.876]], "Te": [[11.131, 12.606, 12.915], [4.998, 5.355, 9.622], [8.341, 6.213, 4.727], [1.261, 2.558, 5.768], [10.004, 9.325, 2.987], [2.655, 0.193, 9.302], [6.043, 8.802, 9.753], [3.795, 2.775, 12.723], [7.898, 2.054, 6.224], [0.542, 8.538, 10.752], [2.34, 10.249, 7.477], [5.106, 7.962, 5.768], [11.997, 13.623, 3.414], [5.111, 13.211, 0.659], [1.985, 7.399, 2.819], [8.903, 2.75, 2.741], [10.366, 4.923, 13.067], [10.258, 0.496, 9.416], [12.238, 4.678, 3.295], [4.912, 4.475, 5.88], [2.8, 12.776, 4.724], [11.808, 1.364, 13.55], [1.57, 6.407, 7.093], [11.645, 7.798, 6.784], [3.474, 11.327, 11.712], [10.313, 9.935, 9.713], [7.711, 2.553, 9.07], [1.038, 11.655, 1.034]]}}, "run_times": ["a learned potential's quench at 0.5 K/ps in LAMMPS, 4 melts to a run, 4 runs (399 to 401 atoms): 5,335 to 5,434 s each on 4 vCPUs (AMD EPYC).", "a learned potential's quench of 6 small cells in LAMMPS (81 atoms): 188 s on 4 vCPUs (AMD EPYC).", "r²SCAN-D3 relaxation, 6 runs (80 to 83 atoms): 173 to 700 s each on 16 vCPUs (Intel Xeon).", "r²SCAN-D3 single point, 6 runs (80 to 83 atoms): 11 to 54 s each on 16 vCPUs (AMD EPYC, Intel Xeon).", "HSE06 single point, 6 runs (80 to 83 atoms): 45 to 98 s each on 16 vCPUs (Intel Xeon)."]}